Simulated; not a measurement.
{"material": "Pm-3m LaSn₃(111) on I-42d MgGeP₂(100)", "family": "metals on semiconductors and insulators", "design": {"substrate": "MgGeP2", "film": "LaSn3", "fit": 1}, "method": "One abrupt interface between two stoichiometric slabs in vacuum, at 0 K, with the film strained to the substrate. Indices are on the axes of each space group's standard setting. Each crystal was relaxed beforehand in r²SCAN+rVV10 in VASP. The learned potential PET-MAD ranked its faces and endings, and with D3 chose the arrangement, and but for magnetic metals and some other magnets set the film's thinning and inner displacements and each slab's far face, which DFT holds as they are. r²SCAN+rVV10 in our DFT code (PAW, 480 eV, dipole correction) relaxed up to 6 Å on each side of the interface, and the same atoms of each slab alone, for up to three pairs of endings. The values are those of the pair with the highest work of separation less the cost of its two cuts, which is the potential's less what the bare slabs gain in DFT. Band edges are those of the unstrained bulk crystals in HSE06, plus any spin–orbit shift from r²SCAN in VASP, lined up by the atoms' potentials in each slab's middle, and followed to the interface along any field there.", "check_against_measurements": {"summary": "The barriers were compared with published measurements on 249 pairs, whatever face was measured and with a pair's two barriers related by its measured gap, and were 0.45 eV off for electrons and 0.53 for holes (root mean square), with the largest misses on wide gaps. Their differences between two substrates under one metal beat predicting none, though for electrons only narrowly without the gaps of over 5 eV, but those between two metals on one substrate didn't: they were 0.44 eV off against 0.38, though 70% of those measured at 0.2 eV or more had the right sign. The works were compared with those of 62 pairs, mostly from liquid drops on ceramics or glass and then raised by 28% (the median by which the solid metals' calculated surface energies exceed their liquids' measured surface tensions), and were 0.76 J/m² too high on average, most of all on nitrides, SiC and diamond, and their differences were worse than predicting none (1.04 against 0.54 J/m²). The dipole is unchecked. Where two metals' barriers were calculated to differ by 0.65 eV or more, the measured difference was typically a third of that, so a ranking of metals is the calculation's, and may not hold in real contacts. The 25 electron barriers that were calculated at 0.6 eV or less, with 1.5 eV or more for holes, were 0.5 eV too low on average. About a fifth of the library was added after this comparison: most of its magnets, ordered alloys and semimetals, every crystal of over 24 atoms, and those with Pr, Nd or a noble gas. Eleven electron barriers with those metals, seven of them Cr's, were then 0.77 eV off, or 0.43 without Cr on BN, which was 2.2 eV too low. Three more were stopped unfinished.", "properties": {"electron barrier": {"bar": "missed, with an error in a change of substrate of 0.63 eV, against a bar of 0.40 and 1.31 for predicting no change", "least_change_taken_as_resolved": "0.65 eV"}, "hole barrier": {"bar": "missed, with an error in a change of substrate of 0.80 eV, against a bar of 0.40 and 1.71 for predicting no change", "least_change_taken_as_resolved": "0.8 eV"}}, "failed": {"a barrier's change between two metals on one substrate": "an error of 0.44 eV, against a bar of 0.40 and 0.38 for predicting no change", "work of separation": "an error in a change of 1.04 J/m², against a bar of 0.45 and 0.54 for predicting no change"}}, "warnings": ["Nothing tests how far the two crystals would react in time, or whether this interface could be grown. Other faces, endings or oxygen contents can give very different values."], "caution": "Some of these results are doubtful; see the notes after them.", "substrate": {"formula": "MgGeP2", "space_group": "I-42d", "lattice_lengths_A": [5.746, 5.746, 10.588], "face": "(100)", "cells_in_the_ending": 1, "outer_planes_before_relaxing": "P₂, Mg₂Ge₂ at 1.4 Å, P₃ at 2.8 Å (the cut goes through a plane of P₄, and leaves it partly filled, with P₂)", "on_the_relaxed_bare_face": "each element's outermost atom lies at a depth of 0.0 Å for P, 1.4 Å for Ge and 1.6 Å for Mg", "hse06_gap_eV": 2.09, "r2scan_rvv10_gap_without_spin_orbit_coupling_eV": 1.67, "spin_orbit_coupling_included": true, "bare_ionisation_energy_eV": 5.74, "bare_electron_affinity_eV": 3.66}, "film": {"formula": "LaSn3", "space_group": "Pm-3m", "lattice_lengths_A": [4.781, 4.781, 4.781], "face": "(111)", "cells_in_the_ending": 1, "outer_planes_before_relaxing": "LaSn₃, LaSn₃ at 2.8 Å", "on_the_relaxed_bare_face": "each element's outermost atom lies at a depth of 0.0 Å for Sn and 0.2 Å for La", "note": "The lattice lengths are the unstrained crystal's, and the bare levels the strained film's.", "bare_work_function_eV": 3.7}, "fit": "3 cells of LaSn₃(111) on 2 of MgGeP₂(100), with [11-2] along [010], in 121.7 Å² and 172 atoms; the film is strained by +4.4% and −1.9% in the plane and −0.7% along its normal", "values": {"electron_barrier_eV": 0.82, "hole_barrier_eV": 1.26, "work_of_separation_J_per_m2": 1.1, "shortest_distance_across_A": 2.53, "interface_dipole_eV": -0.78}, "standard_errors": {}, "definitions": {"electron_barrier_eV": "The substrate's conduction edge less the Fermi level.", "hole_barrier_eV": "The Fermi level less the substrate's valence edge.", "work_of_separation_J_per_m2": "The energy to part the interface into two relaxed slabs, with the film still strained.", "shortest_distance_across_A": "The shortest distance between an atom of the substrate and one of the film.", "interface_dipole_eV": "How far joining raises the film's levels against the substrate's, from where a common vacuum level puts them."}, "search": ["the learned potential PET-MAD, with D3's dispersion, relaxed 32 placings of 2 pairs of endings, and has a work of separation of 1.14 J/m² for this one", "MgGeP₂ ends, before relaxing and in one cell of its face, in P₂, Mg₂Ge₂ at 1.4 Å, P₃ at 2.8 Å (the cut goes through a plane of P₄, and leaves it partly filled, with P₂)", "LaSn₃ ends, before relaxing and in one cell of its face, in LaSn₃, LaSn₃ at 2.8 Å"], "other_endings": ["in the same DFT with MgGeP₂ ending in P₂, Mg₂Ge₂ at 1.6 Å, P₃ at 3.0 Å (the cut goes through a plane of P₃, and leaves it partly filled, with P₂), which ranks 0.07 J/m² behind: electron barrier 1.04 eV, hole barrier 1.04 eV, dipole −1.38 eV and work of separation 1.15 J/m², with a bare ionisation energy of 6.11 eV for MgGeP₂ and Sn–P nearest across (its joined cell's furthest atom, of Sn, moved 1.89 Å; less sure, for states deep in a bare slab's gap, a rearranged joined cell and a rearranged bare slab)"], "bonding": "shortest distance across 2.53 Å (Sn–P, the film's atom first); contacts within 1.17 times their covalent radii and 0.7 Å of both atoms' shortest: Sn–P 4.9 per nm² at 2.53–2.71 Å, Sn–Ge 0.8 per nm² at 2.80 Å, La–P 2.5 per nm² at 2.86–3.08 Å, Sn–Mg 3.3 per nm² at 2.87–3.26 Å, La–Ge 0.8 per nm² at 3.26 Å, La–Mg 0.8 per nm² at 3.63 Å", "structure": {"cell_A": [[-11.491, 0.0, 0.0], [-5.746, -10.588, 0.0], [0.0, 0.0, 46.08]], "symbols": "P P Mg Mg Ge Ge P P P P Mg Mg Ge Ge P P P P Mg Mg Ge Ge P P P P Mg Mg Ge Ge P P P P Mg Mg Ge Ge P P P P Mg Mg Ge Ge P P P P Mg Mg Ge Ge P P P P Mg Mg Ge Ge P P P P Mg Mg Ge Ge P P P P Mg Mg Ge Ge P P P P Mg Mg Ge Ge P P P P Mg Mg Ge Ge P P P P Mg Mg Ge Ge P P P P Mg Mg Ge Ge P P La Sn Sn Sn La Sn Sn Sn La Sn Sn Sn La Sn Sn Sn La Sn Sn Sn La Sn Sn Sn La Sn Sn Sn La Sn Sn Sn La Sn Sn Sn La Sn Sn Sn La Sn Sn Sn La Sn Sn Sn La Sn Sn Sn La Sn Sn Sn La Sn Sn Sn", "substrate_atoms": 112, "positions_from_the_learned_potential_A": [[-7.59, -4.9, 6.71], [-9.25, -6.33, 6.89], [-6.23, -9.85, 8.56], [-8.32, -3.12, 8.33], [-5.71, -5.53, 8.2], [-8.16, -8.05, 8.14], [-6.99, -6.74, 9.7], [-9.76, -9.21, 9.5], [-10.33, -3.92, 9.51], [-7.19, -1.3, 9.72], [-8.64, -5.3, 11.01], [-5.58, -8.07, 11.17], [-2.91, -0.0, 11.02], [-5.74, -2.63, 11.04], [-10.06, -1.32, 12.31], [-7.01, -3.97, 12.48], [-7.36, -9.26, 12.48], [-10.06, -6.62, 12.65], [-5.75, -10.59, 13.92], [-8.62, -2.65, 13.92], [-5.75, -5.29, 13.92], [-8.62, -7.94, 13.92], [-7.18, -6.62, 15.18], [-9.88, -9.26, 15.35], [-10.23, -3.97, 15.35], [-7.18, -1.32, 15.53], [-8.62, -5.29, 16.79], [-5.75, -7.94, 16.79], [-8.62, -10.59, 16.79], [-5.75, -2.65, 16.79], [-10.06, -1.32, 18.05], [-7.01, -3.97, 18.23], [-7.36, -9.26, 18.23], [-10.06, -6.62, 18.4], [-5.75, -10.59, 19.66], [-8.62, -2.65, 19.66], [-5.75, -5.29, 19.66], [-8.62, -7.94, 19.66], [-7.18, -6.62, 20.93], [-9.88, -9.26, 21.1], [-10.23, -3.97, 21.1], [-7.19, -1.3, 21.26], [-8.66, -5.34, 22.54], [-5.83, -8.0, 22.52], [-8.62, -10.54, 22.59], [-5.74, -2.6, 22.5], [-10.06, -1.3, 23.88], [-7.02, -3.9, 23.91], [-7.37, -9.28, 24.11], [-10.12, -6.77, 24.11], [-6.11, -0.4, 25.5], [-8.7, -2.77, 25.48], [-11.67, -5.48, 25.23], [-8.67, -7.94, 25.56], [-7.29, -6.24, 26.5], [-10.51, -4.13, 26.62], [-13.34, -4.9, 6.71], [-3.51, -6.33, 6.89], [-11.97, -9.85, 8.56], [-2.57, -3.12, 8.33], [-11.46, -5.53, 8.2], [-13.9, -8.05, 8.14], [-12.74, -6.74, 9.7], [-15.51, -9.21, 9.5], [-4.59, -3.92, 9.51], [-1.44, -1.3, 9.72], [-2.9, -5.3, 11.01], [-11.32, -8.07, 11.17], [-8.65, -0.0, 11.02], [-11.49, -2.63, 11.04], [-4.31, -1.32, 12.31], [-12.75, -3.97, 12.48], [-13.1, -9.26, 12.48], [-4.31, -6.62, 12.65], [-11.49, -10.59, 13.92], [-2.87, -2.65, 13.92], [-11.49, -5.29, 13.92], [-14.36, -7.94, 13.92], [-12.93, -6.62, 15.18], [-15.63, -9.26, 15.35], [-4.48, -3.97, 15.35], [-1.44, -1.32, 15.53], [-2.87, -5.29, 16.79], [-11.49, -7.94, 16.79], [-14.36, -10.59, 16.79], [-11.49, -2.65, 16.79], [-4.31, -1.32, 18.05], [-12.75, -3.97, 18.23], [-13.1, -9.26, 18.23], [-4.31, -6.62, 18.4], [-11.49, -10.59, 19.66], [-2.87, -2.65, 19.66], [-11.49, -5.29, 19.66], [-14.36, -7.94, 19.66], [-12.93, -6.62, 20.93], [-15.63, -9.26, 21.1], [-4.48, -3.97, 21.1], [-1.45, -1.29, 21.31], [-2.91, -5.33, 22.46], [-11.58, -8.07, 22.53], [-8.63, -0.01, 22.55], [-11.48, -2.62, 22.54], [-4.34, -1.27, 23.87], [-12.81, -4.0, 23.85], [-13.16, -9.35, 24.07], [-4.32, -6.67, 24.03], [-16.93, -10.23, 25.49], [-2.7, -2.57, 25.31], [-5.65, -5.22, 25.21], [-14.74, -8.23, 25.42], [-13.29, -6.68, 26.58], [-4.47, -3.8, 26.69], [-6.98, -8.84, 39.19], [-10.0, -3.3, 39.37], [-10.0, -0.25, 39.37], [-1.15, -1.78, 39.34], [-3.27, -1.79, 36.6], [-0.33, -0.12, 36.67], [-11.81, -3.44, 36.67], [-9.01, -8.84, 36.65], [-10.94, -1.78, 33.94], [-8.06, -7.08, 33.94], [-2.32, -0.02, 33.94], [-5.19, -8.84, 33.94], [-7.19, -8.93, 31.11], [-10.07, -3.49, 31.25], [-10.05, -0.05, 31.28], [-1.49, -1.77, 31.39], [-3.45, -1.76, 28.74], [-0.63, -0.07, 28.18], [-12.02, -3.24, 28.44], [-9.26, -8.87, 28.1], [-12.73, -5.31, 39.19], [-10.0, -10.35, 39.37], [-10.0, -7.31, 39.37], [-12.64, -8.84, 39.34], [-14.76, -8.84, 36.6], [-11.82, -7.18, 36.67], [-11.81, -10.5, 36.67], [-3.26, -5.31, 36.65], [-10.94, -8.84, 33.94], [-2.32, -3.55, 33.94], [-13.81, -7.08, 33.94], [-10.94, -5.31, 33.94], [-12.92, -5.27, 31.16], [-10.1, -10.56, 31.28], [-9.9, -6.95, 31.42], [-12.88, -8.87, 31.27], [-14.85, -8.93, 28.6], [-11.74, -7.2, 28.65], [-11.88, -10.36, 28.42], [-3.44, -5.43, 28.39], [-6.98, -1.78, 39.19], [-4.26, -6.83, 39.37], [-4.25, -3.78, 39.37], [-6.9, -5.31, 39.34], [-9.02, -5.32, 36.6], [-6.07, -3.65, 36.67], [-6.07, -6.97, 36.67], [-9.01, -1.78, 36.65], [-5.19, -5.31, 33.94], [-8.06, -0.02, 33.94], [-8.06, -3.55, 33.94], [-5.19, -1.78, 33.94], [-7.15, -1.84, 31.15], [-4.21, -7.26, 31.4], [-4.29, -3.54, 31.31], [-6.92, -5.37, 31.17], [-8.99, -5.25, 28.73], [-6.7, -2.63, 27.67], [-6.05, -7.13, 28.55], [-9.5, -1.6, 28.69]], "relaxed_positions_A": [[-7.59, -4.9, 6.71], [-9.25, -6.33, 6.89], [-6.23, -9.85, 8.56], [-8.32, -3.12, 8.33], [-5.71, -5.53, 8.2], [-8.16, -8.05, 8.14], [-6.99, -6.74, 9.7], [-9.76, -9.21, 9.5], [-10.33, -3.92, 9.51], [-7.19, -1.3, 9.72], [-8.64, -5.3, 11.01], [-5.58, -8.07, 11.17], [-2.91, -0.0, 11.02], [-5.74, -2.63, 11.04], [-10.06, -1.32, 12.31], [-7.01, -3.97, 12.48], [-7.36, -9.26, 12.48], [-10.06, -6.62, 12.65], [-5.75, -10.59, 13.92], [-8.62, -2.65, 13.92], [-5.75, -5.29, 13.92], [-8.62, -7.94, 13.92], [-7.18, -6.62, 15.18], [-9.88, -9.26, 15.35], [-10.23, -3.97, 15.35], [-7.18, -1.32, 15.53], [-8.62, -5.29, 16.79], [-5.75, -7.94, 16.79], [-8.62, -10.59, 16.79], [-5.75, -2.65, 16.79], [-10.06, -1.32, 18.05], [-7.01, -3.97, 18.23], [-7.36, -9.26, 18.23], [-10.06, -6.62, 18.4], [-5.75, -10.59, 19.66], [-8.62, -2.65, 19.66], [-5.75, -5.29, 19.66], [-8.62, -7.94, 19.66], [-7.18, -6.62, 20.93], [-9.88, -9.26, 21.1], [-10.23, -3.97, 21.1], [-7.18, -1.31, 21.25], [-8.66, -5.34, 22.55], [-5.8, -7.98, 22.52], [-8.62, -10.55, 22.58], [-5.73, -2.6, 22.51], [-10.04, -1.31, 23.87], [-7.01, -3.93, 23.9], [-7.36, -9.26, 24.06], [-10.1, -6.76, 24.07], [-6.09, -0.37, 25.53], [-8.64, -2.77, 25.47], [-11.63, -5.46, 25.21], [-8.69, -7.96, 25.52], [-7.31, -6.27, 26.48], [-10.51, -4.05, 26.59], [-13.34, -4.9, 6.71], [-3.51, -6.33, 6.89], [-11.97, -9.85, 8.56], [-2.57, -3.12, 8.33], [-11.46, -5.53, 8.2], [-13.9, -8.05, 8.14], [-12.74, -6.74, 9.7], [-15.51, -9.21, 9.5], [-4.59, -3.92, 9.51], [-1.44, -1.3, 9.72], [-2.9, -5.3, 11.01], [-11.32, -8.07, 11.17], [-8.65, -0.0, 11.02], [-11.49, -2.63, 11.04], [-4.31, -1.32, 12.31], [-12.75, -3.97, 12.48], [-13.1, -9.26, 12.48], [-4.31, -6.62, 12.65], [-11.49, -10.59, 13.92], [-2.87, -2.65, 13.92], [-11.49, -5.29, 13.92], [-14.36, -7.94, 13.92], [-12.93, -6.62, 15.18], [-15.63, -9.26, 15.35], [-4.48, -3.97, 15.35], [-1.44, -1.32, 15.53], [-2.87, -5.29, 16.79], [-11.49, -7.94, 16.79], [-14.36, -10.59, 16.79], [-11.49, -2.65, 16.79], [-4.31, -1.32, 18.05], [-12.75, -3.97, 18.23], [-13.1, -9.26, 18.23], [-4.31, -6.62, 18.4], [-11.49, -10.59, 19.66], [-2.87, -2.65, 19.66], [-11.49, -5.29, 19.66], [-14.36, -7.94, 19.66], [-12.93, -6.62, 20.93], [-15.63, -9.26, 21.1], [-4.48, -3.97, 21.1], [-1.45, -1.3, 21.3], [-2.92, -5.34, 22.47], [-11.58, -8.07, 22.53], [-8.62, -0.02, 22.55], [-11.49, -2.62, 22.54], [-4.33, -1.27, 23.88], [-12.82, -4.0, 23.84], [-13.16, -9.35, 24.06], [-4.29, -6.68, 24.06], [-17.0, -10.29, 25.48], [-2.73, -2.63, 25.32], [-5.65, -5.24, 25.23], [-14.71, -8.24, 25.47], [-13.24, -6.66, 26.56], [-4.5, -3.81, 26.75], [-6.98, -8.87, 39.28], [-10.0, -3.33, 39.46], [-10.0, -0.28, 39.46], [-1.15, -1.81, 39.43], [-3.27, -1.82, 36.69], [-0.33, -0.16, 36.76], [-11.81, -3.47, 36.76], [-9.0, -8.88, 36.74], [-10.94, -1.82, 34.03], [-8.06, -7.11, 34.03], [-2.32, -0.05, 34.03], [-5.19, -8.88, 34.03], [-7.18, -8.91, 31.22], [-10.06, -3.51, 31.26], [-10.07, -0.05, 31.36], [-1.51, -1.78, 31.45], [-3.44, -1.74, 28.77], [-0.66, 0.02, 28.19], [-12.04, -3.2, 28.41], [-9.25, -8.92, 28.09], [-12.73, -5.34, 39.28], [-10.0, -10.39, 39.46], [-10.0, -7.34, 39.46], [-12.64, -8.87, 39.43], [-14.76, -8.88, 36.69], [-11.82, -7.21, 36.76], [-11.81, -10.53, 36.76], [-3.26, -5.35, 36.74], [-10.94, -8.88, 34.03], [-2.32, -3.58, 34.03], [-13.81, -7.11, 34.03], [-10.94, -5.35, 34.03], [-12.92, -5.31, 31.26], [-10.04, -10.58, 31.32], [-9.88, -6.88, 31.5], [-12.92, -8.87, 31.37], [-14.85, -8.92, 28.65], [-11.77, -7.24, 28.69], [-11.91, -10.37, 28.44], [-3.35, -5.46, 28.38], [-6.98, -1.81, 39.28], [-4.26, -6.86, 39.46], [-4.25, -3.81, 39.46], [-6.9, -5.34, 39.43], [-9.02, -5.35, 36.69], [-6.07, -3.68, 36.76], [-6.07, -7.0, 36.76], [-9.0, -1.82, 36.74], [-5.19, -5.35, 34.03], [-8.06, -0.05, 34.03], [-8.06, -3.58, 34.03], [-5.19, -1.82, 34.03], [-7.16, -1.77, 31.23], [-4.2, -7.31, 31.46], [-4.29, -3.49, 31.38], [-6.99, -5.33, 31.22], [-9.03, -5.31, 28.69], [-6.71, -2.66, 27.77], [-6.09, -7.16, 28.56], [-9.54, -1.6, 28.76]], "largest_force_eV_per_A": 0.046}, "notes_on_the_results": {"known_limit": "Against measurements of liquid metals on crystals with a gap, this method's works of separation did worse than predicting no change. They are those of ideal, clean faces, and can be many times the measured ones, above all on diamond, SiC and nitrides. Our DFT code often warns that a k-mesh, which is shifted off Γ, lacks the crystal's symmetry. For 107 bulk crystals with that warning, the HSE06 gaps were within 0.1 eV of VASP's. Its effect on the slabs is untested. ", "warnings": ["MgGeP₂'s bare levels, and so the dipole, are those of its partly filled plane, and may be far from a real surface's. So may the line-up, where the crystals hardly bond.", "The joined cell has rearranged, moving an atom of Sn in LaSn₃ by 1.3 Å, and another search could end elsewhere."]}, "run_times": ["structure search with the learned potential PET-MAD and D3 (172 atoms): 565 s on 16 vCPUs (AMD EPYC).", "r²SCAN+rVV10 potentials and edges of a bulk crystal in our DFT code (8 atoms): 5 s on 16 vCPUs (AMD EPYC).", "HSE06 band edges of a bulk crystal in our DFT code (8 atoms): 10 s on 16 vCPUs (AMD EPYC).", "r²SCAN+rVV10 relaxation of a slab in our DFT code, 5 runs (60 to 172 atoms): 59 to 499 s each on 16 vCPUs (AMD EPYC).", "r²SCAN+rVV10 single point of a slab in our DFT code, 2 runs (172 atoms): 173 to 278 s each on 60 vCPUs (AMD EPYC, Intel Xeon).", "r²SCAN+rVV10 single point of a slab in our DFT code, 3 runs (60 to 112 atoms): 75 to 416 s each on 16 vCPUs (AMD EPYC, Intel Xeon)."]}